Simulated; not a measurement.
{"property": "energy of a planar fault in a random alloy", "host": "Cu", "host_structure": "fcc", "alloy": "Cu(1−x)Ni(x) at x = 0.083", "fault": "midpoint of the slip by 1/6[1 1 -2] on (1 1 1)", "series": ["The midpoint of the slip by 1/6[1 1 -2] on (1 1 1) in fcc Cu(1−x)Ni(x)", "The midpoint of the slip by 1/6[1 1 -2] on (1 1 1) in fcc Cu with a guest on a twelfth of the sites of Cu"], "definition": "The energy is the excess over the same cell before it slips, for each unit of area. The midpoint lies at or near the top of the slip's barrier. It's the mean over six planes, each slipped in turn, with no atoms changing places, and so with no segregation. The alloy is taken as random, in the host's structure, and needn't be stable so.", "method": "r²SCAN, with plane waves and PAW, in a leaning periodic cell of 72 atoms with no vacuum, and one fault in its 12 Å. The cell is a special quasirandom one of our own making, with as many guests in each plane, annealed so that their pairs, and the changes in those on slipping, are near a random alloy's. Its volume and atoms were relaxed. After each slip the atoms and the cell's height relaxed again, with each atomic plane's centre held sideways. The plane waves faded out smoothly about a cutoff of 480 eV, with Gaussian smearing of 0.2 eV, and energies are taken to zero width. It was relaxed on 3×3×2 k-points, and its energy is on 6×6×4. The DFT code's search for lower electronic states ran on each final structure, on the coarser mesh, and included magnetic ones. PBEsol and RPBE repeated every slip as single points on r²SCAN's structures, at 360 and 360 eV. The structures were scaled by 0.997 for PBEsol and 1.027 for RPBE, which brings the pure host to that functional's own volume. There is no spin–orbit coupling, and no vibration or temperature. r²SCAN took 3 such cells, from different seeds, and the energy is their mean. The other methods took the first alone, and add r²SCAN's change from that to the mean. The details below are the first's.", "known_errors": "The energy of slip hasn't been checked against measurements. Denser k-meshes moved three metallic alloys' energies by about 2 mJ/m² or less, which is up to a third of a small one. Six pure metals in this short cell were within 3 mJ/m² of their own records, which is 16% for Ag. Dilute cells from different seeds can be alike, and then understate the error. ", "fault_energy_mJ_per_m2": {"r2SCAN": 202, "PBEsol": 206, "RPBE": 167}, "agreement": "The methods agree on the sign. They span 39, or 20% of their mean size.", "by_cell_r2SCAN_mJ_per_m2": [202, 201, 201], "by_slip_mJ_per_m2": {"r2SCAN": [198, 202, 204, 205, 202, 201], "PBEsol": [202, 207, 209, 209, 207, 206], "RPBE": [163, 167, 169, 169, 167, 166]}, "standard_deviation_of_single_slips_r2SCAN_mJ_per_m2": 2.5, "at_the_fault_r2SCAN": {"on_the_coarser_mesh_mJ_per_m2": 203, "expansion_along_the_normal_ang": 0.06, "bonds_across_a_plane": {"Cu–Cu": {"count": 20.2, "mean_ang": 2.462}, "Cu–Ni": {"count": 3.7, "mean_ang": 2.451}, "Ni–Ni": {"count": 0.2, "mean_ang": 2.424}}}, "before_the_slip_r2SCAN": {"a_ang": 3.565, "a_over_the_host's": 0.997, "bonds_in_the_cell": {"Cu–Cu": {"count": 362.0, "mean_ang": 2.523}, "Cu–Ni": {"count": 68.0, "mean_ang": 2.511}, "Ni–Ni": {"count": 2.0, "mean_ang": 2.489}}, "mean_bader_charges_e": {"Cu": 0.01, "Ni": -0.07}, "cell_ang": [[7.562, -4.366, 0.0], [0.0, 8.732, 0.0], [0.0, 0.0, 12.349]], "atoms_ang": ["Cu 1.263 0.727 1.022", "Cu 2.521 2.913 1.028", "Cu 3.787 0.722 1.022", "Cu 5.046 2.897 1.028", "Ni 6.300 0.723 1.032", "Cu -0.009 7.269 1.027", "Cu 1.250 5.098 1.030", "Cu 2.520 -1.447 1.019", "Cu 3.789 5.100 1.037", "Cu 5.051 -1.455 1.038", "Cu 6.298 -3.635 1.038", "Cu -0.002 2.920 1.028", "Cu 2.521 1.457 3.088", "Cu 3.793 3.653 3.087", "Cu 5.045 1.449 3.078", "Cu 6.299 3.649 3.090", "Cu -0.005 5.816 3.080", "Cu 1.256 -0.726 3.088", "Cu 2.534 5.825 3.085", "Cu 3.780 -0.735 3.088", "Ni 5.051 -2.901 3.098", "Cu 6.296 -0.735 3.088", "Cu -0.015 1.461 3.094", "Cu 1.264 3.636 3.091", "Cu 0.002 0.012 5.158", "Cu 1.245 2.174 5.156", "Cu 2.513 0.004 5.155", "Cu 3.783 2.186 5.142", "Cu 5.043 -0.004 5.146", "Cu 6.303 2.186 5.145", "Cu -0.010 4.349 5.147", "Cu 1.259 6.544 5.142", "Cu 2.519 4.363 5.147", "Cu 3.794 -2.184 5.139", "Cu 5.050 4.386 5.141", "Ni 6.290 -2.183 5.131", "Ni 1.256 0.729 7.218", "Cu 2.514 2.898 7.204", "Cu 3.767 0.728 7.206", "Cu 5.043 2.916 7.201", "Cu 6.300 0.728 7.206", "Cu 0.008 7.287 7.205", "Cu 1.257 5.090 7.203", "Cu 2.516 -1.445 7.204", "Cu 3.779 5.094 7.204", "Cu 5.044 -1.457 7.193", "Cu 6.318 -3.629 7.201", "Cu -0.003 2.890 7.202", "Cu 2.505 1.445 9.263", "Cu 3.779 3.634 9.262", "Cu 5.043 1.454 9.262", "Cu 6.307 3.648 9.264", "Cu 0.003 5.825 9.264", "Cu 1.262 -0.709 9.263", "Cu 2.523 5.821 9.260", "Cu 3.781 -0.725 9.271", "Cu 5.056 -2.911 9.258", "Cu 6.309 -0.740 9.260", "Ni 0.005 1.452 9.247", "Cu 1.251 3.629 9.264", "Cu 0.011 0.006 11.313", "Cu 1.258 2.169 11.309", "Ni 2.528 -0.001 11.321", "Cu 3.771 2.170 11.317", "Cu 5.041 -0.002 11.330", "Cu 6.301 2.177 11.327", "Cu -0.005 4.371 11.329", "Cu 1.269 6.564 11.316", "Cu 2.520 4.368 11.322", "Cu 3.782 -2.174 11.321", "Cu 5.041 4.363 11.323", "Cu 6.311 -2.190 11.311"]}, "run_times": ["r²SCAN relaxation of the perfect crystal, in the DFT code (1 atoms): 12 s on 8 vCPUs (AMD EPYC).", "r²SCAN relaxation and single point of the perfect alloy, in the DFT code, 3 runs (72 atoms): 631 to 775 s each on 16 vCPUs (AMD EPYC).", "r²SCAN relaxation and single point of the alloy, slipped on one plane, in the DFT code, 18 runs (72 atoms): 574 to 877 s each on 16 vCPUs (AMD EPYC).", "PBEsol search for the perfect crystal's volume, in the DFT code (1 atoms): 4 s on 8 vCPUs (AMD EPYC).", "PBEsol single points on r²SCAN's structures, in the DFT code, 7 runs (72 atoms): 232 to 322 s each on 16 vCPUs (AMD EPYC).", "RPBE search for the perfect crystal's volume, in the DFT code (1 atoms): 6 s on 8 vCPUs (AMD EPYC).", "RPBE single points on r²SCAN's structures, in the DFT code, 7 runs (72 atoms): 205 to 266 s each on 16 vCPUs (AMD EPYC)."]}